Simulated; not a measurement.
{"formula": "BaBiVO5", "space_group": "P-1", "property": "band gap", "method": {"name": "HSE06, without phonons or spin–orbit coupling, but for the values that name the coupling", "program": "dft"}, "notes": ["HSE06's band edges were sought on its k-mesh, at points where the ground state's bands lie at or near their edges, and where its own levels pointed to a narrower gap. So a place that symmetry doesn't fix is usually taken from those bands, and is only rough.", "The change that spin–orbit coupling makes to the gap is from HSE06 made self-consistent with it.", "Coordinates of k are in the reciprocal axes of the conventional cell."], "values": {"band_gap_eV": 4.15, "gap_type": "indirect", "valence_top_at": "zone-boundary point k = (0.5, 0, 0)", "conduction_bottom_at": "near k = (−0.31, 0.28, 0.16)", "least_direct_gap_eV": 4.32, "least_direct_gap_at": "near k = (−0.38, 0.2, 0.07)", "band_gap_with_spin_orbit_eV": 4.01, "least_direct_gap_with_spin_orbit_eV": 4.15}, "structure": {"cell": {"a": 6.182, "b": 7.26, "c": 7.247, "alpha": 106.83, "beta": 101.57, "gamma": 109.85}, "sites": [["Ba", "2i", 0.1899, 0.3349, 0.1258], ["Bi", "2i", 0.3939, 0.9572, 0.7473], ["V", "2i", 0.1756, 0.3571, 0.652], ["O", "2i", 0.0369, 0.1827, 0.4018], ["O", "2i", 0.0339, 0.6413, 0.2328], ["O", "2i", 0.2737, 0.9685, 0.9989], ["O", "2i", 0.3432, 0.6066, 0.6607], ["O", "2i", 0.3814, 0.2949, 0.7927]], "relaxed_in": "r²SCAN", "starting_structure": "a guess, made by putting other elements into another crystal's structure, and relaxing or resizing it with learned potentials"}, "ground_state": {"method": "r²SCAN", "program": "dft", "energy_above_hull_meV_per_atom": 0, "band_gap_eV": 3.29, "band_gap_with_spin_orbit_eV": 3.18, "magnetic_order": "none"}, "notes_on_the_results": {"on_the_method": {"known_error": "In our tests on 35 oxides of early transition metals to which it gave over 4 eV, HSE06's gap was always wider than the measured one, mostly an edge of absorption, by 1.0 eV on average."}}, "run_times": {"this_property": ["HSE06 single point with band energies, 2 runs (16 atoms): 24 s (18 k-points, bands at 4 k-points) and 27 s (3×3×3 k-mesh, bands at 9 k-points) on 16 vCPUs (AMD EPYC).", "HSE06+SOC single point with band energies (16 atoms, 18 k-points, bands at 4 k-points): 2.7 min on 16 vCPUs (AMD EPYC).", "Together these used 57 vCPU-minutes."]}}